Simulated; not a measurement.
{"series": "Single impacts of Xe at 50 eV on monoclinic HfO₂(-111), along the normal, aimed at point 1 of an evenly scattered sequence", "what_changes": "the surface's ending or coverage, and with it the atoms at the aim", "about": "These values are gathered from the members' own records, and the series may have further members that aren't given here. A pair of members is compared in the methods that have both. The methods disagree on it if two put it in opposite orders, each by more than any stated margin, and it's otherwise too close to tell if one is within that margin. Signs are counted likewise. A percentage is null where the mean size is within the margin. Agreement between methods doesn't show that they're right.", "quantities": [{"quantity": "the share of its energy that the projectile takes away, in %", "methods_and_checks": ["Each value is from one trajectory of a neutral atom into a slab at rest, by Born–Oppenheimer dynamics in VASP in the functional that is named. It hasn't been checked against measurements. The periodic cells are small, which can change what leaves and the damage. Such cells were tested against much larger ones with Ar, on a learned potential. Where either cell lost an atom off its top, both lost as many in about 70%. The counts of broken bonds differed by 28% of their mean. Bonds are judged by distance."], "members": [{"member": "bare monoclinic HfO₂(-111)", "note": "In r²SCAN: The Xe is reflected, and keeps 3.23 eV (6.5% of its energy). Nothing else leaves within 573 fs. Once relaxed, atoms of the slab that have moved by over 1 Å: 1 Hf and 3 O (the deepest began 5.6 Å beneath the host's top), of which 1 took a like atom's place. The furthest move is 3.87 Å. Bonds between its remaining atoms that are broken: 9 Hf–O. New ones: 11 Hf–O (1.96 to 2.38 Å).", "r²SCAN": 6.5}, {"member": "fluorinated monoclinic HfO₂(-111), with 18.3 F per nm²", "note": "In r²SCAN: The Xe is reflected, and keeps 3.15 eV (6.3% of its energy). Nothing else leaves within 472 fs. Once relaxed, atoms of the slab that have moved by over 1 Å: 3 Hf, 4 O and 8 F (the deepest began 1.7 Å beneath the host's top), of which 1 took a like atom's place. The furthest move is 2.56 Å. Bonds between its remaining atoms that are broken: 8 Hf–F and 7 Hf–O. New ones: 5 Hf–O and 2 Hf–F (2.10 to 2.67 Å).", "r²SCAN": 6.3}]}, {"quantity": "the projectile's greatest depth beneath the top layer of Hf atoms, in Å", "methods_and_checks": ["Each value is from one trajectory of a neutral atom into a slab at rest, by Born–Oppenheimer dynamics in VASP in the functional that is named. It hasn't been checked against measurements. That layer's height is the one above which the slab at rest has about one such atom per 30 Å²."], "members": [{"member": "bare monoclinic HfO₂(-111)", "note": "Its highest Hf, which is bonded to 6 O, lies 0.3 Å above that layer, and its highest atom of any kind 1.2 Å.", "r²SCAN": 0.93}, {"member": "fluorinated monoclinic HfO₂(-111), with 18.3 F per nm²", "note": "Its highest Hf, which is bonded to 3 O and 5 F, lies 0.3 Å above that layer, and its highest atom of any kind 2.1 Å.", "r²SCAN": -0.2}]}, {"quantity": "the greatest kinetic energy of any of the slab's atoms, in eV", "methods_and_checks": ["Each value is from one trajectory of a neutral atom into a slab at rest, by Born–Oppenheimer dynamics in VASP in the functional that is named. It hasn't been checked against measurements."], "members": [{"member": "bare monoclinic HfO₂(-111)", "r²SCAN": 10.02}, {"member": "fluorinated monoclinic HfO₂(-111), with 18.3 F per nm²", "r²SCAN": 9.34}]}, {"quantity": "the potential energy at the step with the greatest force on the projectile, in eV", "methods_and_checks": ["Single points in VASP on structures from one r²SCAN trajectory for each member, counted from the slab at rest and the projectile far away. All the methods share those structures, and what an impact leaves is partly chance, so their agreement doesn't make a jump between members a trend. No such energy has been checked against a measurement."], "members": [{"member": "bare monoclinic HfO₂(-111)", "r²SCAN": 19.58, "r²SCAN+rVV10": 19.19, "PBEsol": 18.16, "RPBE": 20.42}, {"member": "fluorinated monoclinic HfO₂(-111), with 18.3 F per nm²", "r²SCAN": 20.41, "r²SCAN+rVV10": 19.99, "PBEsol": 18.96, "RPBE": 21.44}], "agreement": {"margin": 0.2, "all methods": {"on_each_member's_sign": {"agree": 2, "disagree": 0}, "on_each_pair's_order": {"agree": 1, "disagree": 0}}, "r²SCAN+rVV10 against r²SCAN": {"on_each_member's_sign": {"agree": 2, "disagree": 0}, "on_each_pair's_order": {"agree": 1, "disagree": 0}, "mean_difference": -0.405, "mean_absolute_difference_as_percent_of_the_mean_size": 2.0, "mean_absolute_difference_in_changes_between_members_as_percent_of_their_mean_size": 3.6}, "PBEsol against r²SCAN": {"on_each_member's_sign": {"agree": 2, "disagree": 0}, "on_each_pair's_order": {"agree": 1, "disagree": 0}, "mean_difference": -1.43, "mean_absolute_difference_as_percent_of_the_mean_size": 7.2, "mean_absolute_difference_in_changes_between_members_as_percent_of_their_mean_size": 3.6}, "RPBE against r²SCAN": {"on_each_member's_sign": {"agree": 2, "disagree": 0}, "on_each_pair's_order": {"agree": 1, "disagree": 0}, "mean_difference": 0.935, "mean_absolute_difference_as_percent_of_the_mean_size": 4.7, "mean_absolute_difference_in_changes_between_members_as_percent_of_their_mean_size": 22.9}}}, {"quantity": "the lasting energy of the relaxed slab and of all that left it, in eV", "methods_and_checks": ["Single points in VASP on structures from one r²SCAN trajectory for each member, counted from the slab at rest and the projectile far away. All the methods share those structures, and what an impact leaves is partly chance, so their agreement doesn't make a jump between members a trend. No such energy has been checked against a measurement. The periodic cells are small, which can change what leaves and the damage. Such cells were tested against much larger ones with Ar, on a learned potential. Where either cell lost an atom off its top, both lost as many in about 70%. The counts of broken bonds differed by 28% of their mean. Bonds are judged by distance."], "members": [{"member": "bare monoclinic HfO₂(-111)", "r²SCAN": 6.31, "r²SCAN+rVV10": 6.31, "PBEsol": 5.83, "RPBE": 5.6}, {"member": "fluorinated monoclinic HfO₂(-111), with 18.3 F per nm²", "r²SCAN": 3.53, "r²SCAN+rVV10": 3.91, "PBEsol": 3.27, "RPBE": 1.75}], "agreement": {"margin": 0.3, "all methods": {"on_each_member's_sign": {"agree": 2, "disagree": 0}, "on_each_pair's_order": {"agree": 1, "disagree": 0}}, "r²SCAN+rVV10 against r²SCAN": {"on_each_member's_sign": {"agree": 2, "disagree": 0}, "on_each_pair's_order": {"agree": 1, "disagree": 0}, "mean_difference": 0.19, "mean_absolute_difference_as_percent_of_the_mean_size": 3.9, "mean_absolute_difference_in_changes_between_members_as_percent_of_their_mean_size": 13.7}, "PBEsol against r²SCAN": {"on_each_member's_sign": {"agree": 2, "disagree": 0}, "on_each_pair's_order": {"agree": 1, "disagree": 0}, "mean_difference": -0.37, "mean_absolute_difference_as_percent_of_the_mean_size": 7.5, "mean_absolute_difference_in_changes_between_members_as_percent_of_their_mean_size": 7.9}, "RPBE against r²SCAN": {"on_each_member's_sign": {"agree": 2, "disagree": 0}, "on_each_pair's_order": {"agree": 1, "disagree": 0}, "mean_difference": -1.24, "mean_absolute_difference_as_percent_of_the_mean_size": 25.3, "mean_absolute_difference_in_changes_between_members_as_percent_of_their_mean_size": 38.5}}}]}